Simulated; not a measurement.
{"material": "amorphous Si₁₉As₇Se₄₈.₁Te₂₅.₉", "family": "chalcogenide glasses", "design": {"Ge": 0, "As": 7, "Sb": 0, "Si": 19, "Ga": 0, "chalcogens": {"Se": 65, "Te": 35}}, "nominal_atomic_percent": {"Si": 19, "As": 7, "Se": 48.1, "Te": 25.9}, "method": "One small cell of this glass, which a learned potential quenched from the melt. r²SCAN-D3 in the DFT code relaxed the atoms without spin, in a cell whose volume the potential had set, and HSE06 was run on the result. A gap lies between a cell's highest filled and lowest empty levels at Γ. The gap without tail states leaves about four orbitals per hundred atoms out of each band. The formation energy is from the elements' crystals, with no correction. The quench is many orders of magnitude faster than any real melt's, and the glass has no hydrogen or pores, so a deposited film may be denser or lighter. This composition may crystallise or unmix when it is really melted. In tests r²SCAN-D3 lowered the potential's resting cells by 20 to 75 meV/atom, so the potential's structures are approximate.", "check_against_measurements": "None of these values has been checked against measurements.", "atoms_in_the_cell": {"As": 6, "Se": 39, "Si": 15, "Te": 21}, "shows_crystalline_order": false, "formation_energy_ev_per_atom": -0.174, "r2scan_gap_ev": 0.988, "r2scan_gap_without_tail_states_ev": 1.557, "hse06_gap_ev": 1.406, "hse06_gap_without_tail_states_ev": 2.048, "relaxation": {"converged": true, "steps": 19, "energy_change_ev": -2.907, "largest_force_left_ev_per_angstrom": 0.056}, "structure_from_the_learned_potential": {"cubic_cell_side_angstrom": 13.989, "positions_angstrom": {"As": [[13.308, 3.728, 6.154], [3.201, 13.642, 7.1], [1.962, 1.963, 13.59], [10.89, 13.164, 1.229], [8.206, 10.292, 5.899], [0.793, 9.914, 1.913]], "Se": [[10.155, 10.365, 9.122], [1.433, 1.34, 3.636], [1.795, 4.238, 0.504], [13.552, 6.057, 6.664], [13.908, 11.176, 9.798], [8.588, 13.72, 1.487], [12.442, 7.709, 9.431], [12.725, 3.891, 2.563], [12.944, 7.533, 13.34], [13.846, 0.949, 0.264], [10.345, 2.79, 0.015], [11.714, 0.101, 8.144], [7.122, 2.58, 9.92], [10.07, 8.362, 12.311], [5.248, 6.057, 3.649], [2.664, 10.506, 7.134], [5.249, 12.271, 0.262], [8.582, 6.357, 5.308], [9.096, 13.892, 11.895], [5.344, 6.691, 10.015], [11.648, 0.673, 3.16], [7.908, 5.216, 12.565], [4.389, 9.163, 12.592], [10.928, 3.49, 6.72], [4.618, 7.029, 13.707], [4.343, 3.692, 11.811], [1.913, 6.343, 11.188], [12.959, 10.23, 6.542], [10.884, 2.936, 10.51], [6.592, 2.033, 13.753], [7.727, 8.757, 12.083], [12.671, 5.295, 12.601], [6.893, 5.708, 1.929], [5.638, 7.865, 6.826], [0.767, 13.596, 7.061], [9.017, 3.195, 3.557], [8.857, 6.729, 9.177], [13.986, 3.037, 8.398], [1.019, 2.661, 11.445]], "Si": [[13.597, 1.782, 2.357], [9.103, 1.509, 10.271], [10.323, 8.265, 10.042], [11.817, 2.375, 8.486], [6.608, 3.45, 11.964], [0.9, 4.695, 12.443], [8.765, 5.455, 3.217], [4.096, 5.942, 11.78], [7.417, 6.774, 10.96], [0.624, 11.393, 7.63], [6.617, 7.437, 4.838], [8.701, 1.207, 13.744], [10.803, 2.71, 2.259], [3.7, 10.6, 0.249], [12.371, 9.873, 8.72]], "Te": [[10.556, 6.655, 1.905], [0.909, 7.434, 0.998], [6.321, 11.844, 6.951], [5.309, 13.309, 4.046], [11.803, 8.06, 3.925], [2.201, 8.233, 8.256], [3.695, 2.371, 6.614], [10.738, 11.02, 2.753], [6.982, 9.632, 3.67], [4.086, 11.716, 10.627], [3.67, 0.258, 9.616], [3.377, 6.794, 6.172], [6.537, 11.001, 9.568], [3.348, 9.695, 2.577], [3.89, 13.919, 1.695], [2.186, 3.656, 4.505], [0.305, 6.822, 4.332], [1.325, 11.219, 13.697], [9.171, 0.159, 8.121], [9.735, 12.236, 4.996], [5.89, 1.808, 5.003]]}}, "structure_relaxed_by_dft": {"cubic_cell_side_angstrom": 13.989, "positions_angstrom": {"As": [[13.408, 3.913, 5.89], [3.412, 13.855, 7.58], [2.041, 2.079, 13.361], [11.135, 12.824, 1.296], [7.958, 9.501, 5.535], [0.701, 9.893, 2.247]], "Se": [[10.409, 10.853, 9.841], [1.608, 1.977, 3.696], [1.888, 4.327, 0.275], [13.653, 6.125, 6.831], [0.343, 11.483, 9.825], [8.83, 13.406, 1.261], [12.608, 8.164, 9.554], [12.653, 3.928, 2.429], [13.661, 7.912, 12.864], [0.11, 0.922, 0.324], [10.679, 2.459, 13.882], [11.835, 0.37, 7.794], [7.26, 2.632, 9.917], [10.449, 8.403, 12.737], [4.829, 5.265, 3.147], [2.45, 10.528, 6.706], [4.846, 12.43, 0.178], [7.809, 5.426, 5.274], [9.32, 13.875, 11.637], [5.687, 6.964, 10.237], [11.912, 0.621, 3.064], [8.279, 5.185, 12.595], [4.61, 9.211, 12.837], [10.939, 3.84, 6.587], [4.377, 7.047, 13.855], [4.661, 3.78, 11.934], [2.256, 6.223, 10.858], [12.645, 10.943, 6.823], [11.03, 3.017, 10.305], [6.901, 1.963, 13.743], [8.059, 8.815, 12.631], [12.936, 5.709, 12.319], [6.752, 5.365, 1.677], [5.102, 7.405, 6.459], [1.06, 13.825, 6.904], [9.0, 2.681, 3.387], [9.086, 7.215, 9.455], [0.104, 3.244, 8.153], [0.949, 2.712, 11.284]], "Si": [[13.804, 1.931, 2.312], [9.275, 1.571, 10.075], [10.568, 8.638, 10.461], [11.878, 2.62, 8.211], [6.911, 3.459, 12.005], [1.033, 4.798, 12.186], [8.433, 4.911, 3.156], [4.322, 6.027, 11.814], [7.716, 7.005, 11.274], [0.683, 11.691, 7.551], [5.994, 6.662, 4.546], [8.944, 0.989, 13.581], [10.867, 2.532, 2.145], [3.547, 10.553, 0.406], [12.492, 10.383, 9.026]], "Te": [[10.253, 6.425, 2.218], [13.856, 7.494, 1.462], [6.52, 11.492, 6.621], [4.676, 13.238, 4.191], [10.746, 7.686, 4.603], [2.214, 8.574, 8.343], [3.768, 2.351, 6.861], [11.005, 10.749, 2.827], [6.866, 8.723, 3.296], [4.242, 11.327, 10.22], [3.588, 0.017, 10.203], [2.568, 6.469, 6.568], [6.837, 11.265, 9.37], [3.332, 9.623, 2.726], [3.57, 13.975, 1.779], [1.784, 4.545, 4.081], [13.495, 7.705, 4.821], [1.099, 10.946, 13.872], [9.289, 0.405, 7.855], [9.148, 11.689, 4.809], [5.861, 1.464, 5.288]]}}, "run_times": ["a learned potential's quench at 0.5 K/ps in LAMMPS, 4 melts to a run, 4 runs (399 to 401 atoms): 5,422 to 7,036 s each on 4 vCPUs (AMD EPYC).", "a learned potential's quench of 6 small cells in LAMMPS (81 atoms): 234 s on 4 vCPUs (AMD EPYC).", "r²SCAN-D3 relaxation, 6 runs (80 to 82 atoms): 230 to 801 s each on 16 vCPUs (AMD EPYC).", "r²SCAN-D3 single point, 6 runs (80 to 82 atoms): 12 to 19 s each on 16 vCPUs (AMD EPYC).", "HSE06 single point, 6 runs (80 to 82 atoms): 39 to 48 s each on 16 vCPUs (AMD EPYC)."]}